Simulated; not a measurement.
{"series": "Ordered monolayers: R–COOH → RCOO* + H*; bare anatase TiO₂(101); 2.07 molecules per nm²", "what_changes": "the tail", "about": "These values are gathered from the members' own records, and the series may have further members that aren't given here. A pair of members is compared in the methods that have both. The methods disagree on it if two put it in opposite orders, each by more than any stated margin, and it's otherwise too close to tell if one is within that margin. Signs are counted likewise. A percentage is null where the mean size is within the margin. Agreement between methods doesn't show that they're right.", "quantities": [{"quantity": "the energy of the equation, per molecule, in eV", "methods_and_checks": ["Plane-wave PAW DFT in VASP 6.6.1, at 0 K with no vibrations. rev-vdW-DF2 relaxed the structures, and r²SCAN+rVV10, optB88-vdW and BEEF-vdW are single points on those. These calculations missed our marks against measured monolayers, as their changes of work function are off by 69 to 87%, mostly too negative, and their energies are unchecked. A second, harder search of 55 random layers found a packing over 0.1 eV lower for 3 of them, by up to 0.3 eV (16%). It moved their changes of work function, which depend strongly on the packing, by about 0.14 eV (12%) on average, and by up to 1.6 eV."], "members": [{"member": "R = 1H,1H,2H,2H-perfluorohexyl", "rev-vdW-DF2": -1.71, "r²SCAN+rVV10": -2.0, "optB88-vdW": -2.11, "BEEF-vdW": -1.39}, {"member": "R = pentafluorophenyl", "rev-vdW-DF2": -1.63, "r²SCAN+rVV10": -1.9, "optB88-vdW": -1.92, "BEEF-vdW": -1.21}, {"member": "R = 1H,1H,2H,2H-perfluorodecyl", "rev-vdW-DF2": -1.96, "r²SCAN+rVV10": -2.33, "optB88-vdW": -2.57, "BEEF-vdW": -1.71}], "agreement": {"margin": 0.1, "all methods": {"on_each_member's_sign": {"agree": 3, "disagree": 0}, "on_each_pair's_order": {"agree": 2, "disagree": 0, "too_close_to_tell": 1}}, "r²SCAN+rVV10 against rev-vdW-DF2": {"on_each_member's_sign": {"agree": 3, "disagree": 0}, "on_each_pair's_order": {"agree": 2, "disagree": 0, "too_close_to_tell": 1}, "mean_difference": -0.31, "mean_absolute_difference_as_percent_of_the_mean_size": 17.5, "mean_absolute_difference_in_changes_between_members_as_percent_of_their_mean_size": 30.3}, "optB88-vdW against rev-vdW-DF2": {"on_each_member's_sign": {"agree": 3, "disagree": 0}, "on_each_pair's_order": {"agree": 2, "disagree": 0, "too_close_to_tell": 1}, "mean_difference": -0.433, "mean_absolute_difference_as_percent_of_the_mean_size": 24.5, "mean_absolute_difference_in_changes_between_members_as_percent_of_their_mean_size": 97.0}, "BEEF-vdW against rev-vdW-DF2": {"on_each_member's_sign": {"agree": 3, "disagree": 0}, "on_each_pair's_order": {"agree": 2, "disagree": 0, "too_close_to_tell": 1}, "mean_difference": 0.33, "mean_absolute_difference_as_percent_of_the_mean_size": 18.7, "mean_absolute_difference_in_changes_between_members_as_percent_of_their_mean_size": 51.5}}}, {"quantity": "the change of work function, in eV", "methods_and_checks": ["Plane-wave PAW DFT in VASP 6.6.1, at 0 K with no vibrations. rev-vdW-DF2 relaxed the structures, and r²SCAN+rVV10, optB88-vdW and BEEF-vdW are single points on those. These calculations missed our marks against measured monolayers, as their changes of work function are off by 69 to 87%, mostly too negative, and their energies are unchecked. A second, harder search of 55 random layers found a packing over 0.1 eV lower for 3 of them, by up to 0.3 eV (16%). It moved their changes of work function, which depend strongly on the packing, by about 0.14 eV (12%) on average, and by up to 1.6 eV."], "members": [{"member": "R = 1H,1H,2H,2H-perfluorohexyl", "rev-vdW-DF2": -0.45, "r²SCAN+rVV10": -0.44, "optB88-vdW": -0.45, "BEEF-vdW": -0.4}, {"member": "R = pentafluorophenyl", "rev-vdW-DF2": -0.58, "r²SCAN+rVV10": -0.57, "optB88-vdW": -0.57, "BEEF-vdW": -0.51}, {"member": "R = 1H,1H,2H,2H-perfluorodecyl", "rev-vdW-DF2": -0.46, "r²SCAN+rVV10": -0.45, "optB88-vdW": -0.46, "BEEF-vdW": -0.41}], "agreement": {"margin": 0.3, "all methods": {"on_each_member's_sign": {"agree": 3, "disagree": 0}, "on_each_pair's_order": {"agree": 0, "disagree": 0, "too_close_to_tell": 3}}, "r²SCAN+rVV10 against rev-vdW-DF2": {"on_each_member's_sign": {"agree": 3, "disagree": 0}, "on_each_pair's_order": {"agree": 0, "disagree": 0, "too_close_to_tell": 3}, "mean_difference": 0.01, "mean_absolute_difference_as_percent_of_the_mean_size": 2.0, "mean_absolute_difference_in_changes_between_members_as_percent_of_their_mean_size": null}, "optB88-vdW against rev-vdW-DF2": {"on_each_member's_sign": {"agree": 3, "disagree": 0}, "on_each_pair's_order": {"agree": 0, "disagree": 0, "too_close_to_tell": 3}, "mean_difference": 0.00333, "mean_absolute_difference_as_percent_of_the_mean_size": 0.7, "mean_absolute_difference_in_changes_between_members_as_percent_of_their_mean_size": null}, "BEEF-vdW against rev-vdW-DF2": {"on_each_member's_sign": {"agree": 3, "disagree": 0}, "on_each_pair's_order": {"agree": 0, "disagree": 0, "too_close_to_tell": 3}, "mean_difference": 0.0567, "mean_absolute_difference_as_percent_of_the_mean_size": 11.4, "mean_absolute_difference_in_changes_between_members_as_percent_of_their_mean_size": null}}}]}